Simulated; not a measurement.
{"property": "ideal tensile strength", "host": "ZrAl3", "host_structure": "D0₂₃", "load": "tension along [1 1 0]", "series": ["Ideal strengths of D0₂₃ ZrAl3", "The ideal strength of D0₂₃ crystals in tension along [1 1 0]"], "definition": "The crystal is stretched along [1 1 0], which is z, with its atoms and the other five stresses relaxed. The x axis is along [0 0 1]. The ideal strength is the first peak of the true stress against the engineering strain, along a path that keeps the cell's periodicity and the symmetry that the load leaves. It is an upper bound for a crystal with no defects, and real ones usually fail far below it.", "method": "r²SCAN, PBEsol and RPBE each relaxed the crystal and followed its own path, in VASP 6.6.1 (a patched build), in a cell of 8 atoms with 576 k-points and Methfessel–Paxton smearing of 0.2 eV. All values are from plane waves to 600 eV and the PAW datasets Zr_sv_GW and Al. Stresses were corrected for the basis's Pulay stress. An optimiser of ours relaxed whatever the load's symmetry leaves free, until what was left should change the stress by about 1% or 0.02 GPa, though a point, even the peak, can be some 6% high where the crystal is about to give way. The highest point was then nudged, within that symmetry, and relaxed again more tightly. A fall of under 2% or 0.12 GPa isn't counted as a peak. The peak is the highest calculated point, so its strain can be off by half a step, and its stress can be about 2% low. The runs had no spin, and at the highest stress a start from parallel moments found no lower state. r²SCAN's path was tested near its highest stress, and further back if it was unstable there. The test took the phonons by finite displacements (Phonopy), at the 4 wavevectors of a supercell of 32 atoms with 96 k-points, and long waves in every direction from the elastic constants under that stress. It misses instabilities at other wavevectors, and any that has healed by that strain. Wavevectors are in the conventional cell's reciprocal vectors. There is no spin–orbit coupling, zero-point motion or temperature.", "known_errors": "On the cases calculated so far, the main method missed its check against published measurements, most of them taken from abstracts or at second hand: the limit in tension should be at least the strength of the best whiskers, nanowires and sheets, and was 2.4 times that at the median of 31 axes. But it was over 10% below in 5, mostly fcc metals along [1 1 0], whose measurements are themselves doubtful. Over all, the order was right in 84% of the pairs whose measurements differ by over 30%. In a sample of cases, a finer k-mesh with less smearing moved most peaks by under 1%, but several metals' by up to 7%. Where a curve pauses, the mesh can also decide whether that pause counts as the first peak, and so change the value severalfold. Single points in a second code, our DFT code, on the same structures gave most peak stresses within 2%, and all over 1 GPa within 6%. A metal's first slope is less certain than its peak. ", "peak_stress_GPa": {"r2SCAN": 18.5, "PBEsol": 17.5, "RPBE": 15.7}, "agreement": "The methods span 2.8 GPa, or 16% of their mean size.", "strain_at_the_peak_percent": {"r2SCAN": 17.5, "PBEsol": 17.5, "RPBE": 17.5}, "how_the_path_ends": {"r2SCAN, PBEsol and RPBE": "The stress passes through a smooth peak."}, "earlier_instability": "In r²SCAN no tested phonon or long wave is clearly unstable at a strain of 15.0%, where the stress is 98% of its highest.", "peak_stress_over_modulus_under_this_load_r2SCAN": 0.075, "unstrained_crystal": {"space_group": "I4/mmm (139)", "conventional_cell_to_which_the_indices_refer": {"r2SCAN": {"a_ang": 3.999, "c_ang": 17.208}, "PBEsol": {"a_ang": 3.988, "c_ang": 17.178}, "RPBE": {"a_ang": 4.041, "c_ang": 17.424}}, "modulus_under_this_load_from_the_elastic_constants_r2SCAN_GPa": 247, "the_same_from_a_parabola_through_the_path's_first_three_points_r2SCAN_GPa": 246, "structure_r2SCAN": {"cell_ang": [[8.604, -2.828, 0.0], [8.604, 2.828, 0.0], [-8.604, 0.0, 2.828]], "atoms_ang": ["Zr 2.043 0.000 0.000", "Zr 15.165 0.000 0.000", "Al 0.000 -1.414 1.414", "Al 0.000 1.414 1.414", "Al 4.302 -1.414 1.414", "Al 4.302 1.414 1.414", "Al 6.443 0.000 0.000", "Al 10.765 0.000 0.000"]}}, "path_r2SCAN": {"columns": ["strain_percent", "stress_GPa", "energy_meV_per_atom", "volume_change_percent", "strain_along_x_percent", "strain_along_y_percent", "the_Zr–Al_bond_that_stretches_most_ang"], "rows": ["0.0 | 0.0 | 0.0 | 0.0 | 0.0 | 0.0 | 2.83", "1.0 | 2.35 | 1.3 | 0.7 | -0.2 | -0.1 | 2.859", "2.5 | 5.5 | 7.6 | 1.8 | -0.5 | -0.3 | 2.901", "5.0 | 9.86 | 28.2 | 3.5 | -0.9 | -0.5 | 2.972", "7.5 | 13.1 | 58.7 | 5.1 | -1.5 | -0.7 | 3.043", "10.0 | 15.4 | 96.2 | 6.7 | -2.1 | -0.9 | 3.114", "12.5 | 16.9 | 138.1 | 8.0 | -2.8 | -1.2 | 3.186", "15.0 | 18.0 | 183.2 | 9.5 | -3.6 | -1.3 | 3.257", "17.5 | 18.5 | 229.7 | 10.7 | -4.4 | -1.4 | 3.328", "20.0 | 18.1 | 275.8 | 11.6 | -5.6 | -1.5 | 3.399"]}, "tests_of_stability_r2SCAN": {"columns": ["strain_percent", "lowest_phonon", "stiffness_of_the_softest_long_wave_GPa"], "rows": ["15.0 | 0.92 THz at q = (0.5, 0.5, 0) | 17.0"]}, "path_PBEsol_strain_percent_and_stress_GPa": "0.0 0.0; 1.0 2.29; 2.5 5.33; 5.0 9.53; 7.5 12.7; 10.0 14.8; 12.5 16.2; 15.0 17.2; 17.5 17.5; 20.0 17.1", "path_RPBE_strain_percent_and_stress_GPa": "0.0 -0.01; 1.0 2.06; 2.5 4.81; 5.0 8.58; 7.5 11.4; 10.0 13.3; 12.5 14.6; 15.0 15.4; 17.5 15.7; 20.0 15.4", "at_the_highest_stress_r2SCAN": {"space_group": "Fmmm (69)", "stresses_xx_yy_zz_yz_xz_xy_GPa_tension_positive": [0.0, 0.0, 18.5, 0.0, 0.0, 0.0], "bonds_in_the_cell_with_their_lengths_unstrained_and_here_ang": ["4 Zr–Al: 2.83 to 3.33", "4 Al–Al: 2.83 to 3.32", "8 Al–Al: 2.94 to 3.03", "8 Zr–Al: 3.02 to 3.08", "8 Zr–Al: 2.86 to 2.90", "8 Al–Al: 2.93 to 2.95", "4 Zr–Al: 2.83 to 2.79", "4 Al–Al: 2.83 to 2.79"], "structure": {"cell_ang": [[8.225, -2.787, 0.0], [8.225, 2.787, 0.0], [-8.225, 0.0, 3.323]], "atoms_ang": ["Zr 1.921 0.000 0.000", "Zr 14.528 0.000 0.000", "Al 0.000 -1.393 1.661", "Al 0.000 1.393 1.661", "Al 4.112 -1.393 1.661", "Al 4.112 1.393 1.661", "Al 6.115 0.000 0.000", "Al 10.334 0.000 0.000"]}}, "run_times": ["r²SCAN relaxation of the crystal, in VASP (8 atoms): 1,007 s on 32 vCPUs (Intel Xeon).", "r²SCAN relaxations along the path, in VASP, 2 runs (8 atoms): 1,280 to 1,540 s each on 32 vCPUs (AMD EPYC).", "r²SCAN single point at the peak, and a trial of moments, in VASP (8 atoms): 736 s on 32 vCPUs (AMD EPYC).", "r²SCAN phonons and stiffness of the unstrained crystal, in VASP (32 atoms): 8,121 s on 32 vCPUs (Intel Xeon).", "r²SCAN phonons and stiffness of the strained crystal, in VASP (32 atoms): 7,436 s on 32 vCPUs (AMD EPYC).", "PBEsol relaxation of the crystal, in VASP (8 atoms): 119 s on 32 vCPUs (AMD EPYC).", "PBEsol relaxations along the path, in VASP (8 atoms): 981 s on 32 vCPUs (Intel Xeon).", "RPBE relaxation of the crystal, in VASP (8 atoms): 197 s on 32 vCPUs (AMD EPYC).", "RPBE relaxations along the path, in VASP (8 atoms): 784 s on 32 vCPUs (AMD EPYC)."]}